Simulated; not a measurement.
{"material": "P6₃/mmc LaSeF(10-10) on R-3m KNdS₂(10-14)", "family": "junctions of semiconductors and insulators", "design": {"substrate": "KNdS2", "film": "LaSeF", "fit": 1}, "method": "One abrupt interface between two stoichiometric slabs in vacuum, at 0 K, with the film strained to the substrate. Indices are on the axes of each space group's standard setting. Each crystal was relaxed beforehand in r²SCAN+rVV10 in VASP. The learned potential PET-MAD ranked its faces and endings, and with D3 chose the arrangement, and but for magnetic metals and some other magnets set the film's thinning and inner displacements and each slab's far face, which DFT holds as they are. r²SCAN+rVV10 in our DFT code (PAW, 480 eV, dipole correction) relaxed up to 6 Å on each side of the interface, and the same atoms of each slab alone, for up to three pairs of endings. The values are those of the pair with the highest work of separation less the cost of its two cuts, which is the potential's less what the bare slabs gain in DFT. Band edges are those of the unstrained bulk crystals in HSE06, plus any spin–orbit shift from r²SCAN in VASP, lined up by the atoms' potentials in each slab's middle, and followed to the interface along any field there.", "check_against_measurements": {"summary": "The valence offsets were compared with published measurements on 103 pairs, whatever face was measured, and the conduction offsets on 40, many of them derived from measured gaps. They were 0.91 and 0.93 eV off (root mean square). Half of the valence offsets were within 0.38 eV, but 19 missed by over 1 eV, and the worst by 3.9 eV. Sorted afterwards, those with a face that is said to be made neutral by a partly filled plane, or with a warning of a field, did no better than predicting no change, and those with a gap of over 6 eV were about 1.2 eV off. The work and the dipole are unchecked. About a fifth of the library was added after this comparison: most of its magnets, ordered alloys and semimetals, every crystal of over 24 atoms, and those with Pr, Nd or a noble gas.", "properties": {"valence offset": {"bar": "missed, with a mean error in a change of 0.92 eV, against a bar of 0.35 and 1.76 for predicting no change", "least_change_taken_as_resolved": "0.95 eV"}, "conduction offset": {"bar": "missed, with a mean error in a change of 0.70 eV, against a bar of 0.35 and 1.42 for predicting no change", "least_change_taken_as_resolved": "0.95 eV"}}}, "warnings": ["The 4f electrons of Nd are held in the core, as for a trivalent atom, by pslibrary's PAW files with an added f projector that was set by agreement with VASP.", "In real KNdS₂, 4f levels can lie inside this gap, which may then be narrower, and neither code has them.", "Nothing tests how far the two crystals would react in time, or whether this interface could be grown. Other faces, endings or oxygen contents can give very different values."], "substrate": {"formula": "KNdS2", "space_group": "R-3m", "lattice_lengths_A": [4.172, 4.172, 21.868], "face": "(10-14)", "cells_in_the_ending": 1, "outer_planes_before_relaxing": "KNdS, S at 0.3 Å", "on_the_relaxed_bare_face": "each element's outermost atom lies at a depth of 0.0 Å for K, 0.0 Å for S and 0.3 Å for Nd", "hse06_gap_eV": 3.07, "r2scan_rvv10_gap_without_spin_orbit_coupling_eV": 2.53, "spin_orbit_coupling_included": true, "bare_ionisation_energy_eV": 5.38, "bare_electron_affinity_eV": 2.31}, "film": {"formula": "LaSeF", "space_group": "P6_3/mmc", "lattice_lengths_A": [4.205, 4.205, 8.193], "face": "(10-10)", "cells_in_the_ending": 1, "outer_planes_before_relaxing": "F, La at 1.2 Å, Se₂ at 2.4 Å", "on_the_relaxed_bare_face": "each element's outermost atom lies at a depth of 0.0 Å for F, 1.2 Å for La and 2.3 Å for Se", "note": "The lattice lengths are the unstrained crystal's, and the bare levels the strained film's.", "hse06_gap_eV": 2.45, "r2scan_rvv10_gap_without_spin_orbit_coupling_eV": 2.08, "spin_orbit_coupling_included": true, "bare_ionisation_energy_eV": 5.42, "bare_electron_affinity_eV": 2.97}, "fit": "2 cells of LaSeF(10-10) on 2 of KNdS₂(10-14), with [0001] along [1-210], in 72.9 Å² and 108 atoms; the film is strained by +3.9% and +1.8% in the plane and −2.1% along its normal", "values": {"valence_offset_eV": 0.32, "conduction_offset_eV": -0.31, "work_of_separation_J_per_m2": 0.69, "shortest_distance_across_A": 2.29, "interface_dipole_eV": 0.36, "alignment": "straddling (type I), with the lower conduction edge in LaSeF and the higher valence edge in LaSeF"}, "standard_errors": {}, "definitions": {"valence_offset_eV": "The film's valence edge less the substrate's.", "conduction_offset_eV": "The film's conduction edge less the substrate's.", "work_of_separation_J_per_m2": "The energy to part the interface into two relaxed slabs, with the film still strained.", "shortest_distance_across_A": "The shortest distance between an atom of the substrate and one of the film.", "interface_dipole_eV": "How far joining raises the film's levels against the substrate's, from where a common vacuum level puts them."}, "search": ["the learned potential PET-MAD, with D3's dispersion, relaxed 32 placings, and has a work of separation of 0.67 J/m² for this one", "KNdS₂ ends, before relaxing and in one cell of its face, in KNdS, S at 0.3 Å", "LaSeF ends, before relaxing and in one cell of its face, in F, La at 1.2 Å, Se₂ at 2.4 Å", "the potential has no spin, and was given La in place of Nd"], "other_endings": [], "bonding": "shortest distance across 2.29 Å (F–Nd, the film's atom first); contacts within 1.17 times their covalent radii and 0.7 Å of both atoms' shortest: F–Nd 1.4 per nm² at 2.29 Å, F–K 1.4 per nm² at 2.44 Å, La–S 2.7 per nm² at 2.95–3.12 Å, Se–Nd 1.4 per nm² at 3.49 Å, Se–K 1.4 per nm² at 3.50 Å", "structure": {"cell_A": [[8.344, 0.0, 0.0], [0.0, 8.737, 0.0], [0.0, 0.0, 50.4]], "symbols": "S K Nd S S K Nd S S K Nd S S K Nd S S K Nd S S K Nd S S K Nd S S K Nd S S K Nd S S K Nd S S K Nd S S K Nd S F La Se Se La F La F Se Se La F La F Se Se La F La F Se Se La F La F Se Se La F F La Se Se La F La F Se Se La F La F Se Se La F La F Se Se La F La F Se Se La F", "substrate_atoms": 48, "positions_from_the_learned_potential_A": [[0.0, 1.05, 7.2], [2.09, 7.38, 7.26], [2.09, 2.89, 7.46], [0.0, 4.92, 7.5], [2.09, 3.07, 10.27], [8.34, 0.68, 10.38], [8.34, 5.09, 10.37], [2.08, 7.04, 10.53], [0.0, 5.18, 13.3], [2.09, 2.76, 13.46], [2.09, 7.13, 13.46], [0.0, 0.34, 13.62], [2.09, 7.17, 16.32], [0.0, 4.75, 16.47], [0.0, 0.38, 16.47], [2.09, 2.33, 16.63], [0.0, 0.47, 19.34], [2.15, 6.81, 19.6], [2.14, 2.44, 19.56], [8.33, 4.41, 19.52], [2.07, 2.54, 22.48], [0.2, 0.08, 22.3], [0.05, 4.55, 22.32], [2.01, 6.4, 23.03], [4.17, 1.05, 7.2], [6.26, 7.38, 7.26], [6.26, 2.89, 7.46], [4.17, 4.92, 7.5], [6.26, 3.07, 10.27], [4.17, 0.68, 10.38], [4.17, 5.09, 10.37], [6.25, 7.04, 10.53], [4.17, 5.18, 13.3], [6.26, 2.76, 13.46], [6.26, 7.13, 13.46], [4.17, 0.34, 13.62], [6.26, 7.17, 16.32], [4.17, 4.75, 16.47], [4.17, 0.38, 16.47], [6.26, 2.33, 16.63], [4.17, 0.45, 19.4], [6.21, 6.82, 19.57], [6.22, 2.42, 19.59], [4.18, 4.42, 19.88], [6.27, 2.5, 22.54], [4.14, 0.11, 23.29], [4.16, 4.52, 22.95], [6.25, 6.45, 22.75], [3.18, 4.44, 43.2], [3.18, 2.26, 42.05], [1.06, 4.47, 40.88], [5.28, 4.47, 40.87], [7.35, 2.28, 39.67], [3.17, 2.28, 39.74], [3.18, 0.1, 38.58], [7.35, 0.09, 38.49], [1.08, 2.28, 37.34], [5.27, 2.28, 37.34], [7.35, 4.46, 36.1], [3.17, 4.46, 36.17], [3.18, 2.28, 35.0], [7.35, 2.28, 34.94], [1.09, 4.46, 33.77], [5.26, 4.46, 33.77], [7.35, 2.28, 32.54], [3.17, 2.28, 32.6], [3.18, 0.09, 31.44], [7.35, 0.09, 31.37], [1.09, 2.3, 30.2], [5.23, 2.25, 30.2], [7.38, 4.47, 28.99], [3.33, 4.47, 29.04], [3.12, 2.28, 27.86], [7.24, 2.31, 27.84], [1.07, 0.11, 26.69], [5.15, 0.1, 26.6], [7.26, 2.2, 25.49], [7.36, 0.12, 24.41], [3.18, 0.08, 43.2], [3.18, 6.63, 42.05], [1.06, 0.1, 40.88], [5.28, 0.1, 40.87], [7.35, 6.65, 39.67], [3.17, 6.65, 39.74], [3.18, 4.47, 38.58], [7.35, 4.46, 38.49], [1.08, 6.65, 37.34], [5.27, 6.64, 37.34], [7.35, 0.09, 36.1], [3.17, 0.09, 36.17], [3.18, 6.65, 35.0], [7.35, 6.64, 34.94], [1.09, 0.1, 33.77], [5.26, 0.09, 33.77], [7.35, 6.64, 32.54], [3.17, 6.65, 32.6], [3.18, 4.46, 31.44], [7.35, 4.46, 31.37], [1.08, 6.63, 30.19], [5.24, 6.67, 30.2], [7.28, 0.08, 28.98], [3.15, 0.08, 29.05], [3.13, 6.65, 27.83], [7.21, 6.61, 27.79], [1.16, 4.48, 26.86], [5.06, 4.41, 26.2], [7.47, 6.71, 25.44], [7.77, 4.37, 24.55]], "relaxed_positions_A": [[0.0, 1.05, 7.2], [2.09, 7.38, 7.26], [2.09, 2.89, 7.46], [0.0, 4.92, 7.5], [2.09, 3.07, 10.27], [8.34, 0.68, 10.38], [8.34, 5.09, 10.37], [2.08, 7.04, 10.53], [0.0, 5.18, 13.3], [2.09, 2.76, 13.46], [2.09, 7.13, 13.46], [0.0, 0.34, 13.62], [2.09, 7.17, 16.32], [0.0, 4.75, 16.47], [0.0, 0.38, 16.47], [2.09, 2.33, 16.63], [0.02, 0.46, 19.3], [2.16, 6.77, 19.54], [2.14, 2.39, 19.5], [8.35, 4.33, 19.51], [2.09, 2.5, 22.4], [0.21, 0.0, 22.25], [0.09, 4.47, 22.25], [2.07, 6.3, 22.87], [4.17, 1.05, 7.2], [6.26, 7.38, 7.26], [6.26, 2.89, 7.46], [4.17, 4.92, 7.5], [6.26, 3.07, 10.27], [4.17, 0.68, 10.38], [4.17, 5.09, 10.37], [6.25, 7.04, 10.53], [4.17, 5.18, 13.3], [6.26, 2.76, 13.46], [6.26, 7.13, 13.46], [4.17, 0.34, 13.62], [6.26, 7.17, 16.32], [4.17, 4.75, 16.47], [4.17, 0.38, 16.47], [6.26, 2.33, 16.63], [4.18, 0.45, 19.36], [6.23, 6.78, 19.5], [6.24, 2.37, 19.52], [4.2, 4.34, 19.82], [6.3, 2.45, 22.43], [4.2, 0.04, 23.12], [4.19, 4.45, 22.72], [6.28, 6.36, 22.63], [3.14, 4.42, 43.1], [3.13, 2.24, 41.96], [1.02, 4.45, 40.78], [5.24, 4.45, 40.78], [7.3, 2.26, 39.58], [3.13, 2.26, 39.64], [3.13, 0.08, 38.48], [7.3, 0.07, 38.39], [1.03, 2.26, 37.24], [5.23, 2.26, 37.24], [7.31, 4.44, 36.01], [3.13, 4.44, 36.07], [3.14, 2.26, 34.9], [7.3, 2.26, 34.84], [1.05, 4.44, 33.67], [5.22, 4.44, 33.68], [7.31, 2.26, 32.44], [3.13, 2.26, 32.51], [3.14, 0.07, 31.34], [7.3, 0.07, 31.28], [1.05, 2.27, 30.11], [5.2, 2.25, 30.11], [7.31, 4.44, 28.89], [3.28, 4.44, 28.95], [3.1, 2.26, 27.76], [7.21, 2.27, 27.73], [1.06, 0.08, 26.59], [5.11, 0.07, 26.51], [7.24, 2.16, 25.39], [7.31, 0.05, 24.35], [3.14, 0.06, 43.1], [3.13, 6.61, 41.96], [1.02, 0.08, 40.78], [5.24, 0.08, 40.78], [7.3, 6.63, 39.58], [3.13, 6.63, 39.64], [3.13, 4.45, 38.48], [7.3, 4.44, 38.39], [1.03, 6.63, 37.24], [5.23, 6.62, 37.24], [7.31, 0.07, 36.01], [3.13, 0.07, 36.07], [3.14, 6.63, 34.9], [7.3, 6.62, 34.84], [1.05, 0.08, 33.67], [5.22, 0.07, 33.68], [7.31, 6.62, 32.44], [3.13, 6.63, 32.51], [3.14, 4.44, 31.34], [7.3, 4.44, 31.28], [1.04, 6.61, 30.1], [5.2, 6.64, 30.11], [7.26, 0.06, 28.88], [3.12, 0.07, 28.97], [3.09, 6.62, 27.75], [7.18, 6.58, 27.71], [1.11, 4.45, 26.75], [5.04, 4.39, 26.1], [7.36, 6.61, 25.36], [7.75, 4.32, 24.43]], "largest_force_eV_per_A": 0.065}, "run_times": ["structure search with the learned potential PET-MAD and D3 (108 atoms): 153 s on 16 vCPUs (AMD EPYC).", "r²SCAN+rVV10 potentials and edges of a bulk crystal in our DFT code, 2 runs (4 to 6 atoms): 6 to 8 s each on 16 vCPUs (AMD EPYC, Intel Xeon).", "HSE06 band edges of a bulk crystal in our DFT code (4 atoms): 13 s on 16 vCPUs (AMD EPYC).", "HSE06 band edges of a bulk crystal in our DFT code (6 atoms): 10 s on 16 vCPUs (AMD EPYC).", "r²SCAN+rVV10 relaxation of a slab in our DFT code, 3 runs (48 to 108 atoms): 52 to 316 s each on 16 vCPUs (Intel Xeon).", "r²SCAN+rVV10 single point of a slab in our DFT code, 3 runs (48 to 108 atoms): 36 to 211 s each on 16 vCPUs (AMD EPYC)."]}